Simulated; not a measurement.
{"formula": "Rh4Sn3P", "space_group": "Pm", "property": "electric field gradients and quadrupole couplings", "method": {"name": "r²SCAN", "program": "dft", "known_error": "In our tests on 74 crystals, 83 quadrupole couplings of various elements lay typically 10% from the measured ones, and within 25% four times in five, though small ones can be far off."}, "notes": ["The gradients are for atoms at rest. Vzz is the tensor's principal value of largest size. A site's number counts its element's sites in the structure's order.", "Spin–orbit coupling is left out, which can move the gradients at and beside Sn. In our tests it moved some heavy elements' by next to nothing, and Bi's in Bi₂Se₃ by over half."], "caution": "Some of these results are doubtful; see the notes after them.", "values": {"sites": {"Rh1": {"Vzz_1e21_V_per_m2": 6.78, "asymmetry": 0.82}, "Rh2": {"Vzz_1e21_V_per_m2": -4.24, "asymmetry": 0.61}, "Rh3": {"Vzz_1e21_V_per_m2": -4.04, "asymmetry": 0.21}, "Rh4": {"Vzz_1e21_V_per_m2": -4.71, "asymmetry": 0.03}, "Sn1": {"Vzz_1e21_V_per_m2": -7.71, "asymmetry": 0.01}, "Sn2": {"Vzz_1e21_V_per_m2": -9.71, "asymmetry": 0.98}, "Sn3": {"Vzz_1e21_V_per_m2": -12.3, "asymmetry": 0.61}, "P": {"Vzz_1e21_V_per_m2": -3.42, "asymmetry": 0.86, "Vzz_axis": "towards a neighbouring Rh"}}}, "structure": {"cell": {"a": 5.823, "b": 3.673, "c": 6.53, "beta": 89.93}, "sites": [["Rh", "1a", 0, 0, 0], ["Rh", "1a", 0.4607, 0, 0.9409], ["Rh", "1b", -0.0104, 0.5, 0.4636], ["Rh", "1b", 0.4605, 0.5, 0.5677], ["Sn", "1a", 0.2832, 0, 0.321], ["Sn", "1a", 0.7702, 0, 0.6557], ["Sn", "1b", 0.6882, 0.5, 0.161], ["P", "1b", 0.1805, 0.5, 0.8199]], "relaxed_in": "r²SCAN", "starting_structure": "a guess, made by putting other elements into a known structure and scaling its cell"}, "ground_state": {"method": "r²SCAN", "program": "dft", "energy_above_hull_meV_per_atom": 74, "magnetic_order": "none"}, "notes_on_the_results": {"notes": ["By Löwdin's projections, P's p orbital along the axis of Vzz holds 1.17 electrons, and the two across it 1.11 each on average. These counts move charge from anions to cations, so they compare only between sites with like neighbours, and to about 0.03 electron. In our tests an imbalance of under 0.2 electron followed the gradient poorly.", "At Rh1, Rh2, Rh3, Rh4, Sn1, Sn2 and Sn3, a coarser mesh of k-points may change the gradient by up to a quarter, or by 0.04 × 10²¹ V/m² where it is small.", "Where the asymmetry is near 1, Vzz's sign and axis say little."]}, "run_times": {"this_property": ["r²SCAN single point with electric field gradients, 2 runs (8 atoms): 50 s (1,320 k-points) and 86 s (2,700 k-points) on 16 vCPUs (Intel Xeon).", "r²SCAN single point (8 atoms, 616 k-points): 31 s on 16 vCPUs (Intel Xeon).", "Together these used 45 vCPU-minutes."]}}